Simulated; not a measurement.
{"series": "Pairs of N on a site of O with a defect on a site of O in θ-Al2O3, at the charge +1", "what_changes": "the partner", "about": "These values are gathered from the members' own records, and the series may have further members that aren't given here. A pair of members is compared in the methods that have both. The methods disagree on it if two put it in opposite orders, each by more than any stated margin, and it's otherwise too close to tell if one is within that margin. Signs are counted likewise. A percentage is null where the mean size is within the margin. Agreement between methods doesn't show that they're right.", "quantities": [{"quantity": "the relaxation volume with the Fermi level tied to the conduction band's edge, in Å³", "methods_and_checks": ["Plane-wave PAW DFT, from supercells' stresses, with each method on its own lattice. Against measurements, and as a share of their mean size, HSE06 missed the volumes of 12 dopants in Si, Ge, GaAs and diamond by 20% on average, the pressure shifts of 16 levels in Si, Ge, GaAs and InP by 19%, and the traceless dipoles of 6 defects in Si and diamond by 26%, with every clear sign right. Most of those levels' shifts are largely the band's own. No other host was checked, and so no oxide or nitride."], "members": [{"member": "F on a site of O", "HSE06": 11.4, "DD-r²SCAN": 11.2, "r²SCAN": 11.1}, {"member": "a vacancy of O", "HSE06": 10.6, "DD-r²SCAN": 10.5, "r²SCAN": 10.5}], "agreement": {"margin": 0.7, "all methods": {"on_each_member's_sign": {"agree": 2, "disagree": 0}, "on_each_pair's_order": {"agree": 0, "disagree": 0, "too_close_to_tell": 1}}, "DD-r²SCAN against HSE06": {"on_each_member's_sign": {"agree": 2, "disagree": 0}, "on_each_pair's_order": {"agree": 0, "disagree": 0, "too_close_to_tell": 1}, "mean_difference": -0.15, "mean_absolute_difference_as_percent_of_the_mean_size": 1.4, "mean_absolute_difference_in_changes_between_members_as_percent_of_their_mean_size": 12.5}, "r²SCAN against HSE06": {"on_each_member's_sign": {"agree": 2, "disagree": 0}, "on_each_pair's_order": {"agree": 0, "disagree": 0, "too_close_to_tell": 1}, "mean_difference": -0.2, "mean_absolute_difference_as_percent_of_the_mean_size": 1.8, "mean_absolute_difference_in_changes_between_members_as_percent_of_their_mean_size": 25.0}}}]}